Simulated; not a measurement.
{"reaction": "WBr3Cl2 + HCl → WBr2Cl3 + HBr", "what": "Protolysis in the gas: the Cl of HCl takes the place of Br on W, and that leaves with its H.", "about": "One reaction of two uncharged molecules in the gas. The first is a precursor for atomic layer or chemical vapour deposition, a fragment of one or the product of its earlier exchanges, and the other a co-reactant, etchant, by-product or radical that it may meet. Such reactions run where doses overlap, and are only analogues of those on a surface. The reaction was listed by rule, so the same pair may react faster in another way, and its molecules may never have been made. Each is taken as a monomer, though some, such as BH3 and many of Al's, dimerise. Formulas show which atoms are joined, and no multiple bonds.", "method": {"program": "PySCF 2.15.1, in Gaussian basis sets with density fitting. Elements beyond Kr have scalar-relativistic core potentials, and lighter ones no relativity.", "search": "The learned potential OrbMol-v2 searched each molecule's shapes, conformers and spins. It sought the path from random guesses with the bonds half made, and by drawing the free molecules together, and followed each saddle down on both sides. Isomers of one complex are taken to interconvert freely.", "structures": "The lowest few forms of each molecule and the lowest path's saddles were relaxed in ωB97X-D3(BJ), in def2-TZVP with def2-SVP on C and H. So were that path's intermediates, and the reactants' complex and the deepest one where the potential binds them by over 34 kJ/mol, in one whole spin. That functional also gave the harmonic vibrations (by finite differences), the dipoles, the Mayer bond orders and the Hirshfeld charges, whose free atoms are spherical, spin-restricted Hartree–Fock ones.", "energies": "Single points on those structures in def2-TZVPD, with no counterpoise correction. ωB97M-V is the main method, and each molecule has the spin that is lowest in it. Open shells are unrestricted, and so is a singlet saddle, pair's complex or molecule with a partly filled d shell, where ωB97X-D3(BJ) finds that lower. Those states were tested for stability only in that functional, from which the others start. The d⁰ molecules of Cr, Ru and Os were tested too, unless a doubt says otherwise, but are taken as open shells only where all four functionals prefer that by 8 kJ/mol or more, since exact exchange favours it. Other singlet molecules are restricted and untested. r²SCAN has no exact exchange, and usually puts barriers too low. Spin–orbit coupling is left out, but for the levels of free O, OH and halogen atoms, which are from separate first-order PBE0 runs in our DFT code.", "CCSD(T)": "On restricted Hartree–Fock orbitals with a frozen core, in def2-TZVPP, plus MP2's change on going to def2-QZVPP. It isn't extrapolated to a complete basis. Transition metals' outer s and p shells, and the d shells of Ga to Br and In to I, are correlated in these valence bases with no counterpoise correction, which overbinds their saddles and complexes (by up to 26 kJ/mol, or 39%, in a few tests in MP2).", "thermal_terms": "Ideal gases at 1 bar, of rigid rotors with unscaled harmonic vibrations, each in one conformer. The entropy of modes under about 100 cm⁻¹ is damped by Grimme's formula. All the methods share these terms.", "rates": "Transition-state theory from the free reactants over each saddle, with Eckart's tunnelling. That is in series with their meeting, as hard spheres 5 Å across, and with the products' parting, by detailed balance with such a meeting (or for a single product, with its falling apart at kT/h). They're forward rates, in the limit of high pressure, with any complex in a steady state. An error of 10 kJ/mol changes one eightfold at 300 °C. The shared entropies' error can be tenfold too, and isn't in the spread."}, "known_errors": ["Against measurements on small molecules, ωB97M-V missed three of our five marks. Its reaction enthalpies are off by 7 kJ/mol on average (8%) in 27 cases with no transition metal, which passed, and by 20 (24%) in 14 with one, which missed. Its 16 rates of abstraction are off threefold on average, which passed. Its 12 other rates are off twentyfold, and their changes between like cases by 106%, which missed. The worst are its only two of transition metals: Ti(NMe2)4 with NH3 is ten million times too slow, for no known reason, and Fe(CO)4 with H2, which changes spin, 20,000 times too fast. Its 20 activation energies are off by 7 kJ/mol (42%), which missed. In that order CCSD(T), which lacks that Ti case, is off by 6%, 16%, elevenfold, eightfold and 21%. Four more cases have no calculated rate. Nearly all the rates are of silanes and germanes, and none is of Mo, W, Ru, Rh or Ir, nor of an exchange between centres, a silylation, an addition to an oxo or a transfer of O.", "In 47 random cases with a rate, most of them small, a separate search from other random starts gave one over ten times higher in 1 (2%), by 300,000 times, and over ten times lower in 2.", "DFT refines only the potential's lowest saddle for a stage, unless that fails. "], "molecules": {"WBr3Cl2": {"spin": "doublet", "reacting_bonds": ["W–Br 2.44 Å, order 1.11"], "charges_e": ["W +0.44"], "dipole_D": 0.65, "symmetry_number": 1}, "HCl": {"spin": "singlet", "reacting_bonds": ["H–Cl 1.28 Å, order 0.99"], "dipole_D": 1.26, "symmetry_number": 1}, "WBr2Cl3": {"spin": "doublet", "reacting_bonds": ["W–Cl 2.22 Å, order 1.24"], "charges_e": ["W +0.46"], "dipole_D": 0.6, "symmetry_number": 2}, "HBr": {"spin": "singlet", "reacting_bonds": ["H–Br 1.42 Å, order 0.99"], "dipole_D": 0.95, "symmetry_number": 1}}, "reaction_enthalpy_at_298_K_kJ_mol": {"ωB97M-V": 0.7, "PW6B95-D3(BJ)": 3.9, "PBE0-D3(BJ)": 3.8, "r²SCAN-D4": 0.9, "CCSD(T)": 5.6, "range": "4.9 kJ/mol, of values near zero", "signs": "too near zero to tell"}, "of_which_zero_point_kJ_mol": -0.6, "reaction_entropy_at_298_K_J_mol_K": -3.6, "ωB97M-V_reaction_free_energy_at_1_bar_kJ_mol": {"100 °C": 1.9, "200 °C": 2.1, "300 °C": 2.2, "400 °C": 2.4}, "paths": [{"whole_spin": "doublet", "tries": 216, "path": "The lowest found. A lower one may exist.", "stages": [{"saddle_between": "the reactants' complex and the products' complex, by descents in DFT", "imaginary_mode_cm-1": "552i", "enthalpy_over_the_free_reactants_at_298_K_kJ_mol": {"ωB97M-V": 12.1, "PW6B95-D3(BJ)": 6.9, "PBE0-D3(BJ)": -0.7, "r²SCAN-D4": -4.8, "range": "16.9 kJ/mol, of values near zero", "signs": "differ"}, "of_which_zero_point_kJ_mol": -2.9, "entropy_at_298_K_J_mol_K": -158.6, "parting": ["W–Br 2.69 Å, order 0.56", "H–Cl 1.64 Å, order 0.38"], "forming": ["W–Cl 2.50 Å, order 0.64", "H–Br 1.64 Å, order 0.54"], "charge_on_the_first_reactants_atoms_e": 0.02, "spin_on_them": 0.97, "structure_Å": "W 0.00 0.00 0.00; Br 1.15 -1.17 -1.74; Br 0.03 -1.80 1.57; Br -0.29 2.29 -1.38; Cl 1.86 1.02 0.78; Cl -2.05 -0.44 -0.83; Cl -1.21 1.56 1.53; H -0.93 2.35 0.13"}]}], "rates": {"°C": [100, 200, 300, 400], "log10_rate_constant_cm3_per_molecule_and_s": {"ωB97M-V": [-16.3, -15.8, -15.4, -15.1], "PW6B95-D3(BJ)": [-15.6, -15.2, -14.9, -14.7], "PBE0-D3(BJ)": [-14.6, -14.4, -14.3, -14.1], "r²SCAN-D4": [-14.0, -14.0, -13.9, -13.8], "range": [2.3, 1.8, 1.5, 1.3]}, "ωB97M-V_log10_chance_per_collision": [-6.9, -6.4, -6.1, -5.8], "ωB97M-V_limited_at_300_°C_by": "a saddle", "ωB97M-V_tunnelling_factor_at_the_highest_saddle": [1.2, 1.2, 1.1, 1.1]}, "doubts": ["An open 5d shell has strong spin–orbit coupling, which is left out, and can move these energies by tens of kJ/mol."], "run_times": ["search over shapes, conformers and spins, with the learned potential OrbMol-v2, 4 runs (2 to 6 atoms): 10 to 20 s each on 4 vCPUs (AMD EPYC, Intel Xeon).", "ωB97X-D3(BJ) relaxations and vibrations, and single points in four functionals, in PySCF, 2 runs (6 atoms): 4,970 to 10,780 s each on 16 vCPUs (AMD EPYC).", "ωB97X-D3(BJ) relaxations and vibrations, and single points in four functionals, in PySCF, 2 runs (2 atoms): 8 to 10 s each on 4 vCPUs (AMD EPYC).", "search for a reaction's path, with the learned potential OrbMol-v2, 2 runs (8 atoms): 142 to 211 s each on 16 vCPUs (AMD EPYC).", "ωB97X-D3(BJ) saddle search and vibrations, and single points in four functionals, in PySCF (8 atoms): 5,288 s on 16 vCPUs (AMD EPYC).", "CCSD(T) in a triple-zeta basis, and MP2 in that and a quadruple-zeta one, in PySCF, 2 runs (6 atoms): 6,311 to 11,136 s each on 32 vCPUs (AMD EPYC).", "CCSD(T) in a triple-zeta basis, and MP2 in that and a quadruple-zeta one, in PySCF, 2 runs (2 atoms): 4 to 6 s each on 4 vCPUs (AMD EPYC)."]}